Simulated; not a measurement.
{"film": "amorphous In–Zn oxide (In:Zn = 1:1)", "defect": "one added F", "series": "Added F atoms in amorphous In–Zn oxide (In:Zn = 1:1), from site to site", "method": "Plane-wave PAW DFT in our DFT code, at the one k-point (¼, ¼, ¼) and at the film's own fixed lattice. r²SCAN found the structures, with the middle of a smooth cutoff at 330 eV in the searches and then at 540 eV. HSE06, DD-PBE0 and HISS are single points at those structures, at 510 eV. DD-PBE0 has 1/ε∞ = 0.248 of exact exchange, by the film's calculated ε∞, and HISS is a double range-separated hybrid. An even number of electrons was relaxed without spin, and then tested for a lower magnetic state in r²SCAN, but not in the hybrids. \"HSE06, relaxed\" is no single point, but has each structure converged again in HSE06. At each charge DFT relaxed starting structures about the site. Where a first round of those gave a form of the wanted sort, with an even number of electrons, a learned potential proposed more. The lowest form of that sort was taken, which needn't be the lowest in the cell. Where hops were searched, it then settled, step by step, into any lower minimum that it reaches with its charge kept, either over less than 0.2 eV or, if that minimum is no hop away, by a way no higher than its lowest hop. The film wasn't annealed about it. Only the ion F⁻ was searched, between the film's atoms or in the place of an O that it pushes out. The first starts lay within about 3.5 Å of the chosen O, and were followed wherever they relaxed to. A hop moves the defect by over 1.5 Å, or changes which anions are bonded to each other. It keeps its charge all the way, and in r²SCAN has a barrier back of at least 0.15 eV. Ways on which the charge leaves for a band weren't aimed at, and don't count. A move of under 2.5 Å counts only if the ion both loses a metal and gains one. Changing places with an O was hardly searched. A hop may only cross the void that it's in, and leaving that can take several times as much, so the lowest doesn't show how mobile it is. A hop's barrier is r²SCAN's highest saddle over the start, with no zero-point energy or correction for images. Where it has several, those within 0.1 eV of that one were tested too, and some lower ones, as where its prefactor is large. Its rate adds the waiting time over any of them that lengthens the wait by a quarter or more in some method. An untested one may still be the slowest. A rate is along that one way, and counts no time in any minimum but the start. A hop's end may fall further. A single hop may be undone, so these aren't the activation energies of diffusion. Climbing-image nudged elastic bands (NEBs) ran towards the likeliest neighbouring minima. A saddle was sought at each hump, and any that converged was relaxed down both sides, until saddles, or NEBs with no hump, joined the two ends, or a few rounds had run. The lowest hops found are given, with each sort of end in turn. Rates are from harmonic transition-state theory with quantum modes and no thermal expansion, times Skodje and Truhlar's tunnelling factor for a parabolic barrier. A prefactor is one saddle's rate divided by exp(−barrier/kT), so it includes the zero-point energy, which the barrier leaves out. Every method's rate has r²SCAN's prefactor, in which any other mode within 15 cm⁻¹ of zero counts as 15. The modes are the whole cell's, at the lower cutoff. Structures and charges are r²SCAN's. A way that was still unjoined after a few rounds of NEBs was dropped, unless those put it under every joined hop, in which case more were run. In, Ga and Zn count as bonded to O, F or N within 2.65, 2.35 and 2.5 Å, and to Cl within 0.35 more. Two anions are bonded within 2.1 Å, or 2.3 with Cl. A metal's count of O leaves out an added O₂. Its bond to O is broken or made if it passes that length by 0.15 Å on both sides.", "film's_making": "The film is modelled by 7 cubic, periodic and stoichiometric cells of 162 atoms, with no surface and no hydrogen of their own. A learned potential cooled each from a melt, at 10 K/ps from 1,900 to 700 K, at no pressure. 5 more of this film's cells were dropped for beginning to crystallise. r²SCAN relaxed the cells to zero pressure, though a cube keeps a shear stress of about 1 GPa, and aged them: it put a vacancy (neutral, and +2) or a proton at each O, or a hydride beside each metal atom, relaxed, undid that and relaxed again, and kept any form that was over 0.04 eV lower with no O–O or metal–metal bond. A wider search can still find lower ones. A sputtered or ALD film isn't made so, and its structure may differ.", "known_errors": "At 14 sites of seven such defects in two compositions, r²SCAN's search was repeated with about twice the starts and paths. Two, of F and Cl in an O's place, found lower starts and hadn't ended. Of the others' 14 lowest barriers, eight stayed within 0.05 eV, and six fell, by 3 to 23%, so a lower hop is often missed. Converged again in cells four times as large, in r²SCAN at the lower cutoff, 13 barriers moved by 0.06 eV (root mean square; 4% of their mean), and one of them by about 20%. Another, which moves 26 atoms, didn't converge there. At the same structures, 94 r²SCAN barriers, none of them O₂'s, differed in VASP by 0.05 eV (root mean square; 4% of their mean), and the oxide ion's by 9%. Against the RPA at the same structures, 131 barriers of F, Cl, N₂ and the oxide ion differed by 8% in r²SCAN, 4% in HSE06, 5% in DD-PBE0 and 14% in HISS (root mean squares, over their mean of 1.3 eV). These defects' prefactors weren't tested, and nor was the harmonic approximation.", "lab_check": "We know of no measured barrier or rate that is surely this defect's, so these values are unchecked.", "cell": {"atoms": "In36 Zn36 O90", "side_Å": 12.77, "film's_density_g/cm³": 6.32}, "site": "cell 2, site 135, an O that was chosen at random, apart from its cell's others", "charges": [{"charge": "−1", "start": {"it_is": "a fluoride ion", "its_anions": [{"atom": "F", "its_metals_(and_how_many_O_each_has)": "In at 2.15 Å (5 O), Zn at 2.22 Å (4 O)", "Bader_charge_e": -0.81}]}, "search": "21 relaxations at neighbouring places, 34 NEBs and 35 saddles, some of which may be the same", "hops": [{"hop": "F moves to another place", "its_move_Å": 3.55, "its_metals": {"kept": "none", "lost": "InZn", "gained": "InZn3"}, "saddles_on_the_way": 1, "film's_change": {"furthest_move": "F by 3.55 Å", "move_over_0.5_Å": "1 F"}, "saddle": {"its_unstable_mode_moves_most": "F", "its_anions": [{"atom": "F", "its_metals_(and_how_many_O_each_has)": "Zn at 1.96 Å (3 O), In at 2.15 Å (4 O)", "Bader_charge_e": -0.8}], "atoms_within_3.5_Å_of_the_moving_F_xyz": "F 0.00 0.00 0.00; Zn 0.82 0.06 1.78; In -2.15 -0.06 -0.06; O -1.56 0.55 -1.98; O 2.47 -0.58 0.95; Zn 0.20 1.58 -2.48; O 1.60 0.06 -2.49; O -2.28 0.42 1.89; O -0.24 -1.47 2.64; O 0.27 1.75 2.48; In 2.95 0.30 -0.95; Zn 0.29 3.00 0.94; O -2.32 -2.17 0.43; O 0.71 3.13 -1.02; Zn -0.98 -2.94 1.55", "imaginary_wavenumber_cm⁻¹": 63}, "end": {"it_is": "a fluoride ion", "its_anions": [{"atom": "F", "its_metals_(and_how_many_O_each_has)": "Zn at 2.07 Å (4 O), Zn at 2.08 Å (4 O), In at 2.34 Å (5 O), Zn at 2.49 Å (5 O)", "Bader_charge_e": -0.81}]}, "end_over_the_start_eV": {"r²SCAN": 0.4, "HSE06": 0.44, "DD-PBE0": 0.44, "HISS": 0.48, "HSE06, relaxed": 0.44}, "barrier_eV": {"r²SCAN": 0.62, "HSE06": 0.67, "DD-PBE0": 0.67, "HISS": 0.76, "HSE06, relaxed": 0.66}, "barrier's_range_across_methods": {"eV": 0.13, "percent_of_their_mean": 20}, "zero-point_change_eV": 0.0, "rates": {"100 °C": {"prefactor_THz": 0.8, "log10_of_the_rate_per_second": {"r²SCAN": 3.5, "HSE06": 2.8, "DD-PBE0": 2.9, "HISS": 1.7, "HSE06, relaxed": 3.0}, "range_in_decades": 1.8}, "250 °C": {"prefactor_THz": 0.77, "log10_of_the_rate_per_second": {"r²SCAN": 5.9, "HSE06": 5.4, "DD-PBE0": 5.4, "HISS": 4.6, "HSE06, relaxed": 5.5}, "range_in_decades": 1.3}, "400 °C": {"prefactor_THz": 0.76, "log10_of_the_rate_per_second": {"r²SCAN": 7.2, "HSE06": 6.9, "DD-PBE0": 6.9, "HISS": 6.2, "HSE06, relaxed": 6.9}, "range_in_decades": 1.0}}}, {"hop": "F moves to another place", "its_move_Å": 5.95, "its_metals": {"kept": "none", "lost": "InZn", "gained": "In2Zn2"}, "saddles_on_the_way": 2, "film's_change": {"furthest_move": "F by 5.95 Å", "move_over_0.5_Å": "1 F and 1 O", "bonds_made": "1 Zn–O"}, "saddle": {"its_unstable_mode_moves_most": "F", "its_anions": [{"atom": "F", "its_metals_(and_how_many_O_each_has)": "Zn at 1.97 Å (4 O), In at 2.08 Å (4 O)", "Bader_charge_e": -0.81}], "atoms_within_3.5_Å_of_the_moving_F_xyz": "F 0.00 0.00 0.00; Zn 1.48 -0.04 -1.30; In -1.43 0.52 1.42; O 1.53 -1.90 -0.40; O -2.43 0.40 -0.53; O 0.76 1.80 -1.69; O 0.03 -0.84 2.48; Zn 0.61 2.71 0.02; In -1.06 1.14 -2.35; O -0.50 2.35 1.72; Zn -2.41 -1.48 -1.07; In 1.10 -2.47 1.65; O -1.36 -0.92 -2.80; O 3.17 0.63 -0.48", "imaginary_wavenumber_cm⁻¹": 78}, "end": {"it_is": "a fluoride ion", "its_anions": [{"atom": "F", "its_metals_(and_how_many_O_each_has)": "Zn at 2.18 Å (4 O), Zn at 2.33 Å (4 O), In at 2.33 Å (5 O), In at 2.40 Å (4 O)", "Bader_charge_e": -0.82}]}, "end_over_the_start_eV": {"r²SCAN": 0.56, "HSE06": 0.58, "DD-PBE0": 0.58, "HISS": 0.62, "HSE06, relaxed": 0.59}, "barrier_eV": {"r²SCAN": 1.17, "HSE06": 1.18, "DD-PBE0": 1.18, "HISS": 1.14, "HSE06, relaxed": 1.18}, "barrier's_range_across_methods": {"eV": 0.04, "percent_of_their_mean": 4}, "zero-point_change_eV": 0.07, "rates": {"100 °C": {"prefactor_THz": 0.026, "log10_of_the_rate_per_second": {"r²SCAN": -5.4, "HSE06": -5.5, "DD-PBE0": -5.5, "HISS": -5.0, "HSE06, relaxed": -5.6}, "range_in_decades": 0.6}, "250 °C": {"prefactor_THz": 0.034, "log10_of_the_rate_per_second": {"r²SCAN": -0.8, "HSE06": -0.9, "DD-PBE0": -0.9, "HISS": -0.5, "HSE06, relaxed": -0.9}, "range_in_decades": 0.4}, "400 °C": {"prefactor_THz": 0.037, "log10_of_the_rate_per_second": {"r²SCAN": 1.8, "HSE06": 1.7, "DD-PBE0": 1.7, "HISS": 2.0, "HSE06, relaxed": 1.7}, "range_in_decades": 0.3}}}], "barriers_of_the_other_hops_that_were_found,_in_r²SCAN_at_the_lower_cutoff_eV": [1.32, 1.5]}], "note_on_the_runs": "A run of rough relaxations has up to four, with the time of all and the steps of the longest.", "run_times": ["rough r²SCAN relaxations of a search, in our DFT code, 6 runs (163 atoms): 264 to 1,963 s each on 4 vCPUs (AMD EPYC, Intel Xeon).", "rough r²SCAN bands, with their saddles and descents, in our DFT code, 34 runs (163 atoms): 207 to 8,063 s each on 4 vCPUs (AMD EPYC, AMD EPYC 9755, Intel Xeon).", "r²SCAN saddle search and single point, in our DFT code, 2 runs (163 atoms): 232 to 243 s each on 8 vCPUs (AMD EPYC 9755).", "single points in HSE06, DD-PBE0, HISS, with the search for lower states, in our DFT code, 4 runs (163 atoms): 38 to 49 s each on one H100.", "HSE06 saddle search and single point, in our DFT code, 2 runs (163 atoms): 28 to 42 s each on one H100.", "r²SCAN relaxation and single point, in our DFT code, 2 runs (163 atoms): 193 to 206 s each on 8 vCPUs (AMD EPYC, AMD EPYC 9755).", "HSE06 relaxation and single point, in our DFT code, 2 runs (163 atoms): 21 to 22 s each on one H100.", "the whole cell's rough r²SCAN force constants, by finite differences, in our DFT code, 3 runs (163 atoms): 179 to 180 s each on one H100."]}